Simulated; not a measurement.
{"series": "Cl at the Σ11 (113)[1-10] symmetric tilt boundary of fcc metals", "what_changes": "the host", "about": "These values are gathered from the members' own records, and the series may have further members that aren't given here. A pair of members is compared in the methods that have both. The methods disagree on it if two put it in opposite orders, each by more than any stated margin, and it's otherwise too close to tell if one is within that margin. Signs are counted likewise. A percentage is null where the mean size is within the margin. Agreement between methods doesn't show that they're right.", "quantities": [{"quantity": "segregation energy, in eV: the guest's lowest form at the boundary less its lowest in the bulk, so negative where it's bound", "methods_and_checks": ["r²SCAN relaxations, from a learned potential's search, with the other methods as single points on those structures, scaled to their own lattices. They're at 0 K, with one guest in a small periodic cell. In our tests on 14 cases in metals, twice the area moved the lowest segregation energy by 0.04 eV on average (6% of the mean size, and at most 0.20 eV), and the change in the work of separation by 0.05 eV on average (5% of the mean size, and at most 0.39 eV). Harder searches on other potentials found a form over 0.05 eV lower, in the bulk or at the boundary, in none of 40 random cases, and on the faces in 1 of 40. This sort missed its lab check, of segregation energies in metals. Differences between guests' enthalpies in one metal were off by 0.43 eV, or 139% of their measured size. The median of three of our higher-energy boundaries stood for a polycrystal. Ours is the lowest site's energy at 0 K, while a measurement is made hot, and averages over many sites."], "members": [{"member": "Cu", "r²SCAN": -0.51, "PBEsol": -0.46, "RPBE": -0.42}, {"member": "Rh", "r²SCAN": -0.82, "PBEsol": -0.8, "RPBE": -0.74}, {"member": "Ag", "r²SCAN": -0.2, "PBEsol": -0.24, "RPBE": -0.19}, {"member": "Ir", "r²SCAN": -1.23, "PBEsol": -1.13, "RPBE": -1.11}, {"member": "Au", "r²SCAN": -0.36, "PBEsol": -0.36, "RPBE": -0.34}], "agreement": {"margin": 0.05, "all methods": {"on_each_member's_sign": {"agree": 5, "disagree": 0}, "on_each_pair's_order": {"agree": 10, "disagree": 0}}, "PBEsol against r²SCAN": {"on_each_member's_sign": {"agree": 5, "disagree": 0}, "on_each_pair's_order": {"agree": 10, "disagree": 0}, "mean_difference": 0.026, "mean_absolute_difference_as_percent_of_the_mean_size": 6.7, "mean_absolute_difference_in_changes_between_members_as_percent_of_their_mean_size": 13.1}, "RPBE against r²SCAN": {"on_each_member's_sign": {"agree": 5, "disagree": 0}, "on_each_pair's_order": {"agree": 10, "disagree": 0}, "mean_difference": 0.064, "mean_absolute_difference_as_percent_of_the_mean_size": 10.3, "mean_absolute_difference_in_changes_between_members_as_percent_of_their_mean_size": 11.5}}}, {"quantity": "change in the ideal work of separation, in eV for each guest, when the boundary is parted into two free faces, with the guest in its lowest form on or just under either face", "methods_and_checks": ["r²SCAN relaxations, from a learned potential's search, with the other methods as single points on those structures, scaled to their own lattices. They're at 0 K, with one guest in a small periodic cell. In our tests on 14 cases in metals, twice the area moved the lowest segregation energy by 0.04 eV on average (6% of the mean size, and at most 0.20 eV), and the change in the work of separation by 0.05 eV on average (5% of the mean size, and at most 0.39 eV). Harder searches on other potentials found a form over 0.05 eV lower, in the bulk or at the boundary, in none of 40 random cases, and on the faces in 1 of 40. This sort passed its lab check, of the sign of a guest's effect on cohesion in metals. Most of those measurements are loose, and the size of the change is unchecked."], "members": [{"member": "Cu", "r²SCAN": -3.62, "PBEsol": -3.4, "RPBE": -3.35}, {"member": "Rh", "r²SCAN": -4.48, "PBEsol": -4.38, "RPBE": -4.37}, {"member": "Ag", "r²SCAN": -1.87, "PBEsol": -1.99, "RPBE": -1.78}, {"member": "Ir", "r²SCAN": -5.74, "PBEsol": -5.57, "RPBE": -5.54}, {"member": "Au", "r²SCAN": -2.22, "PBEsol": -2.41, "RPBE": -2.11}], "agreement": {"margin": 0.05, "all methods": {"on_each_member's_sign": {"agree": 5, "disagree": 0}, "on_each_pair's_order": {"agree": 10, "disagree": 0}}, "PBEsol against r²SCAN": {"on_each_member's_sign": {"agree": 5, "disagree": 0}, "on_each_pair's_order": {"agree": 10, "disagree": 0}, "mean_difference": 0.036, "mean_absolute_difference_as_percent_of_the_mean_size": 4.5, "mean_absolute_difference_in_changes_between_members_as_percent_of_their_mean_size": 11.1}, "RPBE against r²SCAN": {"on_each_member's_sign": {"agree": 5, "disagree": 0}, "on_each_pair's_order": {"agree": 10, "disagree": 0}, "mean_difference": 0.156, "mean_absolute_difference_as_percent_of_the_mean_size": 4.4, "mean_absolute_difference_in_changes_between_members_as_percent_of_their_mean_size": 4.5}}}]}